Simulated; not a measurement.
{"material": "Fm-3m Ar(100) on Pm-3m CsPbCl₃(100)", "family": "junctions of semiconductors and insulators", "design": {"substrate": "CsPbCl3", "film": "Ar", "fit": 1}, "method": "One abrupt interface between two stoichiometric slabs in vacuum, at 0 K, with the film strained to the substrate. Indices are on the axes of each space group's standard setting. Each crystal was relaxed beforehand in r²SCAN+rVV10 in VASP. The learned potential PET-MAD ranked its faces and endings, and with D3 chose the arrangement, and but for magnetic metals and some other magnets set the film's thinning and inner displacements and each slab's far face, which DFT holds as they are. r²SCAN+rVV10 in our DFT code (PAW, 480 eV, dipole correction) relaxed up to 6 Å on each side of the interface, and the same atoms of each slab alone, for up to three pairs of endings. The values are those of the pair with the highest work of separation less the cost of its two cuts, which is the potential's less what the bare slabs gain in DFT. Band edges are those of the unstrained bulk crystals in HSE06, plus any spin–orbit shift, lined up by the atoms' potentials in each slab's middle, and followed to the interface along any field there. The spin–orbit shifts of CsPbCl₃ are HSE06's own, on that build. They're how far the whole zone's edges move, against the mean potential, when the coupling is turned on.", "check_against_measurements": {"summary": "The valence offsets were compared with published measurements on 103 pairs, whatever face was measured, and the conduction offsets on 40, many of them derived from measured gaps. They were 0.91 and 0.93 eV off (root mean square). Half of the valence offsets were within 0.38 eV, but 19 missed by over 1 eV, and the worst by 3.9 eV. Sorted afterwards, those with a face that is said to be made neutral by a partly filled plane, or with a warning of a field, did no better than predicting no change, and those with a gap of over 6 eV were about 1.2 eV off. The work and the dipole are unchecked. About a fifth of the library was added after this comparison: most of its magnets, ordered alloys and semimetals, every crystal of over 24 atoms, and those with Pr, Nd or a noble gas.", "properties": {"valence offset": {"bar": "missed, with a mean error in a change of 0.92 eV, against a bar of 0.35 and 1.76 for predicting no change", "least_change_taken_as_resolved": "0.95 eV"}, "conduction offset": {"bar": "missed, with a mean error in a change of 0.70 eV, against a bar of 0.35 and 1.42 for predicting no change", "least_change_taken_as_resolved": "0.95 eV"}}}, "known_limit": "Our DFT code often warns that a k-mesh, which is shifted off Γ, lacks the crystal's symmetry. For 107 bulk crystals with that warning, the HSE06 gaps were within 0.1 eV of VASP's. Its effect on the slabs is untested.", "warnings": ["Nothing tests how far the two crystals would react in time, or whether this interface could be grown. Other faces, endings or oxygen contents can give very different values."], "caution": "Some of these results are doubtful; see the notes after them.", "substrate": {"formula": "CsPbCl3", "space_group": "Pm-3m", "lattice_lengths_A": [5.625, 5.625, 5.625], "face": "(100)", "cells_in_the_ending": 1, "outer_planes_before_relaxing": "PbCl₂, CsCl at 2.8 Å", "on_the_relaxed_bare_face": "each element's outermost atom lies at a depth of 0.0 Å for Pb, 0.4 Å for Cl and 2.7 Å for Cs", "hse06_gap_eV": 1.34, "r2scan_rvv10_gap_without_spin_orbit_coupling_eV": 2.31, "spin_orbit_coupling_included": true, "bare_ionisation_energy_eV": 4.88, "bare_electron_affinity_eV": 3.54}, "film": {"formula": "Ar", "space_group": "Fm-3m", "lattice_lengths_A": [5.176, 5.176, 5.176], "face": "(100)", "cells_in_the_ending": 1, "outer_planes_before_relaxing": "Ar, Ar at 2.6 Å", "note": "The lattice lengths are the unstrained crystal's, and the bare levels the strained film's.", "hse06_gap_eV": 10.41, "r2scan_rvv10_gap_without_spin_orbit_coupling_eV": 9.53, "spin_orbit_coupling_included": false, "bare_ionisation_energy_eV": 10.89, "bare_electron_affinity_eV": 0.48}, "fit": "5 cells of Ar(100) on 2 of CsPbCl₃(100), with [031] along [011], in 63.3 Å² and 75 atoms; the film is strained by −2.8% and −2.8% in the plane and +4.7% along its normal", "values": {"valence_offset_eV": -5.99, "conduction_offset_eV": 3.08, "work_of_separation_J_per_m2": 0.14, "shortest_distance_across_A": 3.77, "interface_dipole_eV": 0.02, "alignment": "straddling (type I), with the lower conduction edge in CsPbCl₃ and the higher valence edge in CsPbCl₃"}, "standard_errors": {}, "definitions": {"valence_offset_eV": "The film's valence edge less the substrate's.", "conduction_offset_eV": "The film's conduction edge less the substrate's.", "work_of_separation_J_per_m2": "The energy to part the interface into two relaxed slabs, with the film still strained.", "shortest_distance_across_A": "The shortest distance between an atom of the substrate and one of the film.", "interface_dipole_eV": "How far joining raises the film's levels against the substrate's, from where a common vacuum level puts them."}, "search": ["the learned potential PET-MAD, with D3's dispersion, relaxed 32 placings of 2 pairs of endings, and has a work of separation of 0.08 J/m² for this one", "CsPbCl₃ ends, before relaxing and in one cell of its face, in PbCl₂, CsCl at 2.8 Å"], "other_endings": ["in the same DFT with CsPbCl₃ ending in CsCl, PbCl₂ at 2.8 Å, which ranks 0.02 J/m² behind: valence offset −6.42 eV, conduction offset +2.65 eV, dipole +0.22 eV and work of separation 0.12 J/m², with a bare ionisation energy of 4.26 eV for CsPbCl₃ and Ar–Cl nearest across (its joined cell's furthest atom, of Ar, moved 0.81 Å; less sure, for a field in a slab and a rearranged bare slab)"], "bonding": "shortest distance across 3.77 Å (Ar–Pb, the film's atom first); contacts within 1.17 times their covalent radii and 0.7 Å of both atoms' shortest: none", "structure": {"cell_A": [[5.625, 5.625, 0.0], [-5.625, 5.625, 0.0], [0.0, 0.0, 53.76]], "symbols": "Cs Cl Pb Cl Cl Cs Cl Pb Cl Cl Cs Cl Pb Cl Cl Cs Cl Pb Cl Cl Cs Cl Pb Cl Cl Cs Cl Pb Cl Cl Cs Cl Pb Cl Cl Cs Cl Pb Cl Cl Ar Ar Ar Ar Ar Ar Ar Ar Ar Ar Ar Ar Ar Ar Ar Ar Ar Ar Ar Ar Ar Ar Ar Ar Ar Ar Ar Ar Ar Ar Ar Ar Ar Ar Ar", "substrate_atoms": 40, "positions_from_the_learned_potential_A": [[5.62, 5.62, 7.33], [2.78, 2.8, 6.78], [2.8, 2.81, 9.55], [-0.01, 2.8, 9.69], [-2.83, 5.63, 9.69], [0.0, 0.0, 12.48], [2.81, 2.81, 12.48], [2.81, 2.81, 15.29], [0.0, 2.81, 15.29], [-2.81, 5.63, 15.29], [0.0, 0.0, 18.1], [2.81, 2.81, 18.1], [2.81, 2.81, 20.92], [0.0, 2.81, 20.92], [-2.81, 5.63, 20.92], [5.53, 5.64, 23.78], [2.8, 3.06, 23.78], [-2.79, 8.4, 26.44], [0.02, 2.82, 26.1], [-2.82, 5.61, 25.79], [-0.01, 5.62, 7.33], [2.78, 8.43, 6.78], [2.8, 8.44, 9.55], [-0.01, 8.42, 9.69], [2.79, 5.63, 9.69], [0.0, 5.63, 12.48], [2.81, 8.44, 12.48], [2.81, 8.44, 15.29], [-0.0, 8.44, 15.29], [2.81, 5.63, 15.29], [0.0, 5.63, 18.1], [2.81, 8.44, 18.1], [2.81, 8.44, 20.92], [-0.0, 8.44, 20.92], [2.81, 5.63, 20.92], [0.11, 5.6, 23.78], [2.86, 8.16, 23.78], [-2.8, 2.83, 26.45], [0.02, 8.4, 26.02], [2.86, 5.61, 26.41], [3.44, 6.85, 46.98], [4.59, 4.6, 44.18], [3.48, 6.85, 41.3], [-1.02, 10.23, 38.59], [3.48, 6.85, 35.88], [4.43, 4.56, 32.98], [3.53, 7.32, 30.23], [-4.43, 5.72, 46.98], [-3.29, 3.47, 44.18], [-4.39, 5.73, 41.3], [-3.27, 3.48, 38.59], [-4.39, 5.73, 35.88], [-3.37, 3.53, 33.07], [-4.55, 6.04, 29.27], [2.32, 3.47, 46.98], [-2.16, 6.85, 44.18], [2.36, 3.48, 41.3], [-2.14, 6.85, 38.59], [2.36, 3.48, 35.88], [-2.33, 6.76, 32.17], [2.26, 3.91, 30.08], [0.07, 7.97, 46.98], [1.21, 5.72, 44.18], [0.11, 7.98, 41.3], [1.23, 5.73, 38.59], [0.11, 7.98, 35.88], [1.03, 5.8, 32.94], [0.12, 8.36, 29.96], [-1.06, 4.6, 46.98], [0.09, 2.35, 44.18], [-1.02, 4.6, 41.3], [0.11, 2.35, 38.59], [-1.02, 4.6, 35.88], [0.08, 2.35, 33.08], [-0.98, 5.06, 29.25]], "relaxed_positions_A": [[5.62, 5.62, 7.33], [2.78, 2.8, 6.78], [2.8, 2.81, 9.55], [-0.01, 2.8, 9.69], [-2.83, 5.63, 9.69], [0.0, 0.0, 12.48], [2.81, 2.81, 12.48], [2.81, 2.81, 15.29], [0.0, 2.81, 15.29], [-2.81, 5.63, 15.29], [0.0, 0.0, 18.1], [2.81, 2.81, 18.1], [2.81, 2.81, 20.92], [0.0, 2.81, 20.92], [-2.81, 5.63, 20.92], [5.52, 5.63, 23.77], [2.8, 3.05, 23.79], [-2.79, 8.39, 26.45], [0.02, 2.79, 26.12], [-2.79, 5.61, 25.78], [-0.01, 5.62, 7.33], [2.78, 8.43, 6.78], [2.8, 8.44, 9.55], [-0.01, 8.42, 9.69], [2.79, 5.63, 9.69], [0.0, 5.63, 12.48], [2.81, 8.44, 12.48], [2.81, 8.44, 15.29], [0.0, 8.44, 15.29], [2.81, 5.63, 15.29], [0.0, 5.63, 18.1], [2.81, 8.44, 18.1], [2.81, 8.44, 20.92], [0.0, 8.44, 20.92], [2.81, 5.63, 20.92], [0.13, 5.6, 23.77], [2.85, 8.18, 23.8], [-2.8, 2.83, 26.46], [0.02, 8.43, 26.04], [2.82, 5.61, 26.4], [3.35, 6.88, 46.64], [4.49, 4.64, 43.85], [3.39, 6.89, 40.96], [-1.11, 10.27, 38.25], [3.39, 6.89, 35.54], [4.47, 4.61, 32.86], [3.51, 7.22, 30.11], [-4.53, 5.76, 46.64], [-3.38, 3.51, 43.85], [-4.49, 5.77, 40.96], [-3.36, 3.52, 38.25], [-4.49, 5.77, 35.54], [-3.36, 3.54, 32.92], [-4.5, 6.08, 29.17], [2.22, 3.51, 46.64], [-2.26, 6.89, 43.85], [2.26, 3.52, 40.96], [-2.24, 6.89, 38.25], [2.26, 3.52, 35.54], [-2.28, 6.83, 32.29], [2.23, 3.84, 30.01], [-0.03, 8.01, 46.64], [1.12, 5.76, 43.85], [0.01, 8.02, 40.96], [1.14, 5.77, 38.25], [0.01, 8.02, 35.54], [1.08, 5.82, 32.84], [0.11, 8.34, 29.92], [-1.15, 4.63, 46.64], [-0.01, 2.39, 43.85], [-1.11, 4.64, 40.96], [0.01, 2.39, 38.25], [-1.11, 4.64, 35.54], [0.06, 2.39, 32.9], [-1.03, 5.03, 29.16]], "largest_force_eV_per_A": 0.033}, "notes_on_the_results": {"warnings": ["The slab of CsPbCl₃ carries a field, by which its levels are put 0.17 eV higher at the interface than in its middle. The values are less sure for that.", "Alone, the slab of Ar has rearranged, moving an atom of Ar by 1.8 Å. Its bare levels are that slab's, and the work is measured against it.", "The comparison with measurements had no search of the whole zone, and took every spin–orbit shift from r²SCAN, so it doesn't test how the edges of CsPbCl₃ are found here."]}, "run_times": ["structure search with the learned potential PET-MAD and D3 (75 atoms): 177 s on 16 vCPUs (AMD EPYC).", "r²SCAN+rVV10 potentials and edges of a bulk crystal in our DFT code, 2 runs (1 to 5 atoms): 5 to 9 s each on 16 vCPUs (AMD EPYC, Intel Xeon).", "HSE06 band edges of a bulk crystal in our DFT code, 2 runs (1 to 5 atoms): 5 to 9 s each on 16 vCPUs (AMD EPYC).", "r²SCAN+rVV10 relaxation of a slab in our DFT code, 5 runs (35 to 75 atoms): 19 to 109 s each on 16 vCPUs (AMD EPYC).", "r²SCAN+rVV10 single point of a slab in our DFT code, 5 runs (35 to 75 atoms): 25 to 107 s each on 16 vCPUs (AMD EPYC).", "HSE06 band edges of CsPbCl₃, at listed points and over the zone, in our DFT code (5 atoms): 10 s on 16 vCPUs (AMD EPYC).", "HSE06 band edges of CsPbCl₃ over the zone, without and with spin–orbit coupling, each started from r²SCAN, in our DFT code (5 atoms): 109 s on 16 vCPUs (Intel Xeon).", "HSE06 band edges of Ar, at listed points and over the zone, in our DFT code (1 atoms): 7 s on 16 vCPUs (AMD EPYC)."]}